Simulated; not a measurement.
{"series": "Adsorption of H2Se on α-Al₂O₃(0001)", "what_changes": "how the surface is ended", "about": "These values are gathered from the members' own records, and the series may have further members that aren't given here. A pair of members is compared in the methods that have both. The methods disagree on it if two put it in opposite orders, each by more than any stated margin, and it's otherwise too close to tell if one is within that margin. Signs are counted likewise. A percentage is null where the mean size is within the margin. Agreement between methods doesn't show that they're right.", "quantities": [{"quantity": "adsorption energy, in eV", "methods_and_checks": ["Plane-wave PAW DFT, with one adsorbate in a periodic slab's cell. A learned potential proposed the poses, r²SCAN+rVV10 relaxed the best, and the other functionals took its lowest structure, which they relaxed again on metals and left as it was elsewhere, so another form may be lower in them. Each value is for the lowest structure found in which the adsorbate stays whole, counted from the clean slab and the free adsorbate, and is negative for binding. A member that reacted in every start, or in effect in its lowest structure, is missing. Reactions weren't searched for and no barrier was calculated, so a member with no remark on a lower product may be only metastable too. Members can also differ in their cell, as each one's coverage shows, and unlike surfaces in their slab's thickness and in how fully they're ended."], "members": [{"member": "bare α-Al₂O₃(0001)", "note": "0.7 per nm²; Se bonded to the surface's Al at 2.56 Å; the search also met a lower product of a reaction, at -1.68 eV in r²SCAN+rVV10; its class is unchecked against measurements", "r²SCAN+rVV10": -0.96, "rev-vdW-DF2": -0.89, "RPBE-D3": -0.92, "HSE06-D3": -1.07, "ωB97M-V": -0.87}, {"member": "fluorinated α-Al₂O₃(0001), with 15.3 bridging F per nm²", "note": "0.7 per nm²; no bond to the surface; its class is unchecked against measurements", "r²SCAN+rVV10": -0.15, "rev-vdW-DF2": -0.13, "RPBE-D3": -0.17, "HSE06-D3": -0.22, "ωB97M-V": -0.16}, {"member": "hydroxylated α-Al₂O₃(0001), with 15.3 bridging OH per nm²", "note": "0.7 per nm²; hydrogen-bonded; its class is unchecked against measurements", "r²SCAN+rVV10": -0.44, "rev-vdW-DF2": -0.41, "RPBE-D3": -0.47, "HSE06-D3": -0.5, "ωB97M-V": -0.35}], "agreement": {"margin": 0.05, "all methods": {"on_each_member's_sign": {"agree": 3, "disagree": 0}, "on_each_pair's_order": {"agree": 3, "disagree": 0}}, "rev-vdW-DF2 against r²SCAN+rVV10": {"on_each_member's_sign": {"agree": 3, "disagree": 0}, "on_each_pair's_order": {"agree": 3, "disagree": 0}, "mean_difference": 0.04, "mean_absolute_difference_as_percent_of_the_mean_size": 7.7, "mean_absolute_difference_in_changes_between_members_as_percent_of_their_mean_size": 6.2}, "RPBE-D3 against r²SCAN+rVV10": {"on_each_member's_sign": {"agree": 3, "disagree": 0}, "on_each_pair's_order": {"agree": 3, "disagree": 0}, "mean_difference": -0.00333, "mean_absolute_difference_as_percent_of_the_mean_size": 5.8, "mean_absolute_difference_in_changes_between_members_as_percent_of_their_mean_size": 8.6}, "HSE06-D3 against r²SCAN+rVV10": {"on_each_member's_sign": {"agree": 3, "disagree": 0}, "on_each_pair's_order": {"agree": 3, "disagree": 0}, "mean_difference": -0.08, "mean_absolute_difference_as_percent_of_the_mean_size": 15.5, "mean_absolute_difference_in_changes_between_members_as_percent_of_their_mean_size": 6.2}, "ωB97M-V against r²SCAN+rVV10": {"on_each_member's_sign": {"agree": 3, "disagree": 0}, "on_each_pair's_order": {"agree": 3, "disagree": 0}, "mean_difference": 0.0567, "mean_absolute_difference_as_percent_of_the_mean_size": 12.3, "mean_absolute_difference_in_changes_between_members_as_percent_of_their_mean_size": 12.3}}}]}